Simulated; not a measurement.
{"material": "R-3m NaErS₂(10-14) on I-4 Cu₂ZnSnSe₄(001)", "family": "junctions of semiconductors and insulators", "design": {"substrate": "Cu2ZnSnSe4", "film": "NaErS2", "fit": 1}, "method": "One abrupt interface between two stoichiometric slabs in vacuum, at 0 K, with the film strained to the substrate. Indices are on the axes of each space group's standard setting. Each crystal was relaxed beforehand in r²SCAN+rVV10 in VASP. The learned potential PET-MAD ranked its faces and endings, and with D3 chose the arrangement, and but for magnetic metals and some other magnets set the film's thinning and inner displacements and each slab's far face, which DFT holds as they are. r²SCAN+rVV10 in our DFT code (PAW, 480 eV, dipole correction) relaxed up to 6 Å on each side of the interface, and the same atoms of each slab alone, for up to three pairs of endings. The values are those of the pair with the highest work of separation less the cost of its two cuts, which is the potential's less what the bare slabs gain in DFT. Band edges are those of the unstrained bulk crystals in HSE06, plus any spin–orbit shift from r²SCAN in VASP, lined up by the atoms' potentials in each slab's middle, and followed to the interface along any field there.", "check_against_measurements": {"summary": "The valence offsets were compared with published measurements on 103 pairs, whatever face was measured, and the conduction offsets on 40, many of them derived from measured gaps. They were 0.91 and 0.93 eV off (root mean square). Half of the valence offsets were within 0.38 eV, but 19 missed by over 1 eV, and the worst by 3.9 eV. Sorted afterwards, those with a face that is said to be made neutral by a partly filled plane, or with a warning of a field, did no better than predicting no change, and those with a gap of over 6 eV were about 1.2 eV off. The work and the dipole are unchecked. About a fifth of the library was added after this comparison: most of its magnets, ordered alloys and semimetals, every crystal of over 24 atoms, and those with Pr, Nd or a noble gas.", "properties": {"valence offset": {"bar": "missed, with a mean error in a change of 0.92 eV, against a bar of 0.35 and 1.76 for predicting no change", "least_change_taken_as_resolved": "0.95 eV"}, "conduction offset": {"bar": "missed, with a mean error in a change of 0.70 eV, against a bar of 0.35 and 1.42 for predicting no change", "least_change_taken_as_resolved": "0.95 eV"}}}, "warnings": ["The 4f electrons of Er are held in the core, as for a trivalent atom, by pslibrary's PAW files with an added f projector that was set by agreement with VASP.", "Nothing tests how far the two crystals would react in time, or whether this interface could be grown. Other faces, endings or oxygen contents can give very different values."], "caution": "Some of these results are doubtful; see the notes after them.", "substrate": {"formula": "Cu2ZnSnSe4", "space_group": "I-4", "lattice_lengths_A": [5.678, 5.678, 11.33], "face": "(001)", "cells_in_the_ending": 2, "outer_planes_before_relaxing": "CuZn, Se₄ at 1.4 Å, Cu₂Sn₂ at 2.8 Å", "on_the_relaxed_bare_face": "each element's outermost atom lies at a depth of 0.0 Å for Cu, 0.1 Å for Se, 0.3 Å for Zn and 1.7 Å for Sn", "hse06_gap_eV": 0.76, "r2scan_rvv10_gap_without_spin_orbit_coupling_eV": 0.08, "spin_orbit_coupling_included": true, "bare_ionisation_energy_eV": 5.33, "bare_electron_affinity_eV": 4.57}, "film": {"formula": "NaErS2", "space_group": "R-3m", "lattice_lengths_A": [3.914, 3.914, 19.637], "face": "(10-14)", "cells_in_the_ending": 1, "outer_planes_before_relaxing": "NaErS₂, NaErS₂ at 2.9 Å", "on_the_relaxed_bare_face": "each element's outermost atom lies at a depth of 0.0 Å for S, 0.1 Å for Na and 0.3 Å for Er", "note": "The lattice lengths are the unstrained crystal's, and the bare levels the strained film's.", "hse06_gap_eV": 3.14, "r2scan_rvv10_gap_without_spin_orbit_coupling_eV": 2.64, "spin_orbit_coupling_included": true, "bare_ionisation_energy_eV": 5.79, "bare_electron_affinity_eV": 2.65}, "fit": "2 cells of NaErS₂(10-14) on 2 of Cu₂ZnSnSe₄(001), with [1-210] along [110], in 64.5 Å² and 120 atoms; the film is strained by +2.6% and +1.0% in the plane and −0.6% along its normal", "values": {"valence_offset_eV": -1.29, "conduction_offset_eV": 1.08, "work_of_separation_J_per_m2": 0.86, "shortest_distance_across_A": 2.29, "interface_dipole_eV": -0.83, "alignment": "straddling (type I), with the lower conduction edge in Cu₂ZnSnSe₄ and the higher valence edge in Cu₂ZnSnSe₄"}, "standard_errors": {"work_of_separation_J_per_m2": 0.04, "valence_offset_eV": 0.28, "conduction_offset_eV": 0.28, "interface_dipole_eV": 0.56, "shortest_distance_across_A": 0.05}, "definitions": {"valence_offset_eV": "The film's valence edge less the substrate's.", "conduction_offset_eV": "The film's conduction edge less the substrate's.", "work_of_separation_J_per_m2": "The energy to part the interface into two relaxed slabs, with the film still strained.", "shortest_distance_across_A": "The shortest distance between an atom of the substrate and one of the film.", "interface_dipole_eV": "How far joining raises the film's levels against the substrate's, from where a common vacuum level puts them.", "standard_errors": "Rough allowances for tied endings, a field in a slab, charge in r²SCAN's bands or a semimetal's gap on the k-mesh. They aren't statistical, and leave out the method's own error."}, "search": ["the learned potential PET-MAD, with D3's dispersion, relaxed 64 placings of 2 pairs of endings, and has a work of separation of 0.91 J/m² for this one", "Cu₂ZnSnSe₄(001) is made neutral by a partly filled outer plane, and ends, before relaxing and in 2 cells of its face, in CuZn, Se₄ at 1.4 Å, Cu₂Sn₂ at 2.8 Å", "NaErS₂ ends, before relaxing and in one cell of its face, in NaErS₂, NaErS₂ at 2.9 Å", "the potential has no spin, and was given Y in place of Er"], "other_endings": ["in the same DFT with Cu₂ZnSnSe₄ ending in CuSn, Se₄ at 1.5 Å, Cu₂Zn₂ at 2.8 Å, which ranks 0.02 J/m² behind: valence offset −1.84 eV, conduction offset +0.53 eV, dipole −1.95 eV and work of separation 0.78 J/m², with a bare ionisation energy of 5.89 eV for Cu₂ZnSnSe₄ and S–Cu nearest across (its joined cell's furthest atom, of Cu, moved 1.05 Å; less sure, for a field in a slab and a rearranged bare slab)", "another pair of endings ties with the first, in this ranking or in the potential's alone, so its values could have come first"], "bonding": "shortest distance across 2.29 Å (S–Cu, the film's atom first); contacts within 1.17 times their covalent radii and 0.7 Å of both atoms' shortest: S–Cu 1.6 per nm² at 2.29 Å, S–Zn 1.6 per nm² at 2.31 Å, Er–Se 3.1 per nm² at 2.92 Å, Na–Se 3.1 per nm² at 2.95–2.96 Å, Er–Cu 1.6 per nm² at 2.98 Å", "structure": {"cell_A": [[5.678, 5.678, 0.0], [-5.678, 5.678, 0.0], [0.0, 0.0, 53.76]], "symbols": "Cu Zn Se Se Se Se Cu Sn Cu Sn Se Se Se Se Cu Zn Cu Zn Se Se Se Se Cu Sn Cu Sn Se Se Se Se Cu Zn Cu Zn Se Se Se Se Cu Sn Cu Sn Se Se Se Se Cu Zn Cu Zn Se Se Se Se Cu Sn Cu Sn Se Se Se Se Cu Zn S Na Er S S Na Er S S Na Er S S Na Er S S Na Er S S Na Er S S Na Er S S Na Er S S Na Er S S Na Er S S Na Er S S Na Er S S Na Er S S Na Er S", "substrate_atoms": 64, "positions_from_the_learned_potential_A": [[5.66, 5.68, 7.05], [2.84, 2.85, 7.16], [-1.24, 6.94, 7.08], [1.23, 4.43, 7.08], [4.0, 7.17, 6.99], [-4.01, 4.2, 6.99], [2.98, 5.53, 8.45], [0.25, 8.48, 8.57], [-2.97, 5.83, 8.45], [-0.25, 2.88, 8.57], [-1.42, 9.88, 10.01], [1.42, 1.48, 10.01], [-1.63, 4.43, 10.07], [1.63, 6.93, 10.06], [-2.84, 8.52, 11.38], [0.0, 11.36, 11.38], [2.84, 8.52, 11.38], [0.0, 5.68, 11.38], [1.37, 9.84, 12.74], [-1.37, 1.52, 12.74], [1.37, 4.16, 12.74], [-1.37, 7.2, 12.74], [-0.0, 2.84, 14.21], [-2.84, 5.68, 14.21], [-0.0, 8.52, 14.21], [2.84, 5.68, 14.21], [1.32, 1.47, 15.69], [-1.32, 9.88, 15.69], [1.32, 7.15, 15.69], [-1.32, 4.21, 15.69], [0.0, 11.36, 17.05], [-2.84, 8.52, 17.05], [-0.0, 5.68, 17.05], [2.84, 8.52, 17.05], [-1.47, 7.0, 18.41], [1.47, 4.36, 18.41], [4.21, 7.0, 18.41], [-4.21, 4.36, 18.41], [2.84, 5.68, 19.88], [-0.0, 8.52, 19.88], [-2.84, 5.68, 19.88], [0.0, 2.84, 19.88], [4.16, 4.31, 21.35], [-4.16, 7.04, 21.35], [-1.52, 4.31, 21.35], [1.52, 7.04, 21.35], [2.84, 2.84, 22.71], [5.67, 5.68, 22.71], [2.83, 8.52, 22.71], [0.01, 5.67, 22.71], [1.35, 9.83, 24.06], [-1.38, 1.51, 24.05], [1.37, 4.16, 24.08], [-1.35, 7.21, 24.04], [0.03, 2.78, 25.53], [-2.81, 5.68, 25.49], [-0.04, 8.57, 25.61], [2.84, 5.69, 25.57], [1.38, 1.44, 26.98], [-1.58, 9.7, 27.06], [1.5, 7.34, 26.99], [-1.33, 4.19, 26.94], [-0.44, 6.23, 27.75], [0.41, 10.78, 27.81], [-4.66, 4.66, 46.77], [1.1, 7.42, 46.67], [4.04, 4.48, 46.5], [4.1, 7.26, 46.6], [3.9, 4.61, 43.86], [-4.51, 4.52, 43.88], [-1.71, 1.71, 43.88], [1.23, 7.28, 43.79], [3.91, 7.42, 41.12], [4.03, 4.5, 41.05], [1.19, 7.34, 41.05], [-4.38, 4.42, 40.97], [1.12, 7.37, 38.34], [-1.61, 1.62, 38.27], [-4.44, 4.46, 38.27], [4.19, 4.38, 38.2], [1.16, 10.17, 35.57], [1.28, 7.25, 35.5], [4.12, 4.41, 35.5], [-1.45, 1.49, 35.43], [4.06, 4.45, 32.76], [-4.39, 4.39, 32.68], [-1.5, 1.54, 32.68], [1.42, 7.15, 32.62], [-1.53, 1.58, 29.96], [4.07, 4.24, 30.0], [1.41, 7.16, 29.91], [1.38, 9.96, 29.73], [-1.82, 7.5, 46.77], [-1.74, 4.58, 46.67], [1.2, 1.64, 46.5], [1.26, 4.42, 46.6], [1.07, 1.77, 43.86], [-1.68, 7.36, 43.88], [1.13, 4.55, 43.88], [-1.61, 4.45, 43.79], [1.07, 4.58, 41.12], [1.19, 1.66, 41.05], [-1.65, 4.5, 41.05], [-1.54, 7.26, 40.97], [-1.72, 4.53, 38.34], [1.23, 4.46, 38.27], [-1.61, 7.3, 38.27], [1.35, 1.54, 38.2], [-1.68, 7.33, 35.57], [-1.56, 4.41, 35.5], [1.28, 1.57, 35.5], [1.39, 4.33, 35.43], [1.25, 1.63, 32.76], [-1.5, 7.2, 32.67], [1.3, 4.39, 32.7], [-1.46, 4.29, 32.6], [1.25, 4.43, 29.98], [1.48, 1.59, 29.94], [-1.49, 4.33, 29.87], [-1.31, 7.04, 29.72]], "relaxed_positions_A": [[5.66, 5.68, 7.05], [2.84, 2.85, 7.16], [-1.24, 6.94, 7.08], [1.23, 4.43, 7.08], [4.0, 7.17, 6.99], [-4.01, 4.2, 6.99], [2.98, 5.53, 8.45], [0.25, 8.48, 8.57], [-2.97, 5.83, 8.45], [-0.25, 2.88, 8.57], [-1.42, 9.88, 10.01], [1.42, 1.48, 10.01], [-1.63, 4.43, 10.07], [1.63, 6.93, 10.06], [-2.84, 8.52, 11.38], [0.0, 11.36, 11.38], [2.84, 8.52, 11.38], [0.0, 5.68, 11.38], [1.37, 9.84, 12.74], [-1.37, 1.52, 12.74], [1.37, 4.16, 12.74], [-1.37, 7.2, 12.74], [0.0, 2.84, 14.21], [-2.84, 5.68, 14.21], [0.0, 8.52, 14.21], [2.84, 5.68, 14.21], [1.32, 1.47, 15.69], [-1.32, 9.88, 15.69], [1.32, 7.15, 15.69], [-1.32, 4.21, 15.69], [0.0, 11.36, 17.05], [-2.84, 8.52, 17.05], [0.0, 5.68, 17.05], [2.84, 8.52, 17.05], [-1.47, 7.0, 18.41], [1.47, 4.36, 18.41], [4.21, 7.0, 18.41], [-4.21, 4.36, 18.41], [2.84, 5.68, 19.88], [0.0, 8.52, 19.88], [-2.84, 5.68, 19.88], [0.0, 2.84, 19.88], [4.16, 4.31, 21.35], [-4.16, 7.04, 21.35], [-1.52, 4.31, 21.35], [1.52, 7.04, 21.35], [2.83, 2.85, 22.71], [5.68, 5.67, 22.71], [2.84, 8.52, 22.71], [0.01, 5.67, 22.72], [1.36, 9.82, 24.07], [-1.37, 1.5, 24.06], [1.37, 4.16, 24.1], [-1.35, 7.22, 24.05], [0.02, 2.78, 25.53], [-2.8, 5.68, 25.5], [-0.02, 8.54, 25.6], [2.85, 5.68, 25.58], [1.37, 1.44, 26.99], [-1.57, 9.67, 27.06], [1.51, 7.33, 27.01], [-1.32, 4.2, 26.97], [-0.45, 6.27, 27.76], [0.43, 10.75, 27.81], [-4.7, 4.69, 46.72], [1.06, 7.45, 46.61], [4.0, 4.52, 46.44], [4.06, 7.29, 46.54], [3.86, 4.65, 43.81], [-4.56, 4.55, 43.83], [-1.75, 1.74, 43.82], [1.19, 7.32, 43.74], [3.87, 7.45, 41.06], [3.99, 4.54, 40.99], [1.15, 7.38, 40.99], [-4.42, 4.46, 40.92], [1.08, 7.41, 38.29], [-1.65, 1.65, 38.22], [-4.49, 4.49, 38.22], [4.14, 4.41, 38.15], [1.12, 10.2, 35.52], [1.24, 7.29, 35.45], [4.08, 4.45, 35.45], [-1.49, 1.53, 35.38], [4.02, 4.49, 32.75], [-4.41, 4.41, 32.66], [-1.53, 1.56, 32.65], [1.41, 7.15, 32.59], [-1.56, 1.6, 29.97], [4.06, 4.24, 30.0], [1.4, 7.16, 29.92], [1.39, 9.94, 29.74], [-1.86, 7.53, 46.72], [-1.78, 4.61, 46.61], [1.16, 1.68, 46.44], [1.22, 4.45, 46.54], [1.02, 1.81, 43.81], [-1.72, 7.39, 43.83], [1.09, 4.58, 43.82], [-1.65, 4.48, 43.74], [1.03, 4.61, 41.06], [1.15, 1.7, 40.99], [-1.69, 4.54, 40.99], [-1.58, 7.3, 40.92], [-1.76, 4.57, 38.29], [1.19, 4.49, 38.22], [-1.65, 7.33, 38.22], [1.31, 1.57, 38.15], [-1.72, 7.36, 35.52], [-1.6, 4.45, 35.45], [1.24, 1.61, 35.45], [1.35, 4.37, 35.38], [1.21, 1.67, 32.75], [-1.52, 7.21, 32.66], [1.28, 4.41, 32.67], [-1.47, 4.29, 32.58], [1.23, 4.45, 29.99], [1.47, 1.6, 29.94], [-1.49, 4.34, 29.88], [-1.3, 7.02, 29.75]], "largest_force_eV_per_A": 0.009}, "notes_on_the_results": {"known_limit": "Where our DFT code holds a lanthanide's 4f shell in the core, it uses pslibrary's PAW files with an added f projector. That projector was set by agreement with VASP, so a repeat in VASP isn't wholly independent. Our DFT code often warns that a k-mesh, which is shifted off Γ, lacks the crystal's symmetry. For 107 bulk crystals with that warning, the HSE06 gaps were within 0.1 eV of VASP's. Its effect on the slabs is untested. ", "warnings": ["Cu₂ZnSnSe₄'s bare levels, and so the dipole, are those of its partly filled plane, and may be far from a real surface's. So may the line-up, where the crystals hardly bond.", "r²SCAN all but closes Cu₂ZnSnSe₄'s gap, so its edges are less sure.", "The joined cell has rearranged, moving an atom of Zn in Cu₂ZnSnSe₄ by 3.3 Å, and another search could end elsewhere.", "Alone, the slab of Cu₂ZnSnSe₄ has rearranged, moving an atom of Zn by 4.2 Å. Its bare levels are that slab's, and the work is measured against it."]}, "run_times": ["structure search with the learned potential PET-MAD and D3 (120 atoms): 463 s on 16 vCPUs (AMD EPYC).", "r²SCAN+rVV10 potentials and edges of a bulk crystal in our DFT code, 2 runs (4 to 8 atoms): 5 to 9 s each on 16 vCPUs (AMD EPYC).", "HSE06 band edges of a bulk crystal in our DFT code (8 atoms): 23 s on 16 vCPUs (Intel Xeon).", "HSE06 band edges of a bulk crystal in our DFT code (4 atoms): 14 s on 16 vCPUs (AMD EPYC).", "r²SCAN+rVV10 relaxation of a slab in our DFT code, 5 runs (56 to 120 atoms): 63 to 349 s each on 16 vCPUs (AMD EPYC).", "r²SCAN+rVV10 single point of a slab in our DFT code, 5 runs (56 to 120 atoms): 77 to 315 s each on 16 vCPUs (AMD EPYC, Intel Xeon)."]}